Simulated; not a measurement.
{"title": "B dissolved in Ta₄N₅, between its sites and at its vacancies", "series": ["B in conducting nitrides, at vacancies", "B in conducting nitrides, between the sites", "Light impurities in Ta₄N₅, at N vacancies", "Light impurities in Ta₄N₅, at Ta vacancies", "Light impurities in Ta₄N₅, between the sites"], "method": "Plane-wave PAW DFT in VASP 6.6.1, in a neutral periodic cell of the ideal crystal, of fixed size, with no spin–orbit coupling. The supercells have no spin, though PBEsol tested the guest's main structures for a moment. The learned potentials PET-MAD-S 1.6 and PET-OMat-S 1.0 proposed structures and shaped the optimiser's steps, and give none of the values. r²SCAN relaxed them with quicker settings: a coarse 2×2×2 k-mesh, a smearing of 0.2 eV, a cutoff of 400 eV, and softer PAW datasets, some with fewer semicore shells. Those also gave the guest's force constants, by central differences with the host held still. Its final energies are single points at 500 eV, with the recommended or harder datasets, on a 5×5×5 mesh in the coarse mesh's density (Harris's energy), extrapolated from a smearing of 0.1 eV to none. For those each structure was given any symmetry that it had within 0.1 Å, and stretched to those datasets' lattice, which was relaxed at 800 eV. r²SCAN+rVV10, PBEsol and RPBE gave single points at those structures on the coarse mesh, stretched to each one's own lattice (for r²SCAN+rVV10 only to first order, by the pressure), and take r²SCAN's correction for the mesh and its force constants. Each relaxed its own gases and elements.", "search": "Each potential relaxed the guest from starts all over the crystal and within 2.8 Å of each vacancy, and shook the lowest forms. Forms with a neighbour of another element in the vacancy, and the guest at that neighbour's site, were also sought. r²SCAN screened the unlike low ones by single points, and relaxed the likeliest. A lower form can be missed, and the guest meets no other defect or guest. Twenty random cases were searched again, harder and from another seed but with the same potentials. They gave no lower interstitial, and one trap that was 0.04 eV lower. ", "definitions": "A solution energy is that of putting one guest atom in the crystal, in the lowest form found, and is positive where that costs energy. It's static unless it has the zero-point energies, of the guest and the gas alone. At a vacancy the guest may take the empty site or lie beside it, and the removed atom joins its own pure element (N₂ gas; body-centred cubic Ta), so those energies are lower in a crystal that is poor in that element, and the sites are not for one equilibrium. A binding energy is that gained when an interstitial guest meets a vacancy that is already there. A solubility is the guests per host atom in equilibrium with 1 bar of each named gas, for an ideal gas and guests that don't meet. Above about −2 it only says how far the guest's activity must fall for the solution to be dilute, and any compound that the guest forms with the host would cap it. Values at a temperature count the guest's own harmonic vibrations and its equivalent places, but not the host's vibrations, expansion, melting or changes of phase, which can be worth a decade or two. A relaxation volume is the defect's swelling of the crystal at a fixed shape: the rise in the cell's pressure times its volume, over the bulk modulus for an even scaling of the perfect crystal. A free crystal's can differ much where the crystal is anisotropic or its atoms shift under pressure, and a small one even in sign. The strain energy is roughly what the even swelling would release, and hasn't been taken off.", "known_errors": "We found no sound measurement for this sort of guest and host, so these values are unchecked. In tests, a still finer mesh moved solution and binding energies by up to 0.07 eV (6%) in eight cases, harder datasets at 600 eV by up to 0.04 eV (1%) in six, and a self-consistent density moved five solution energies by up to 0.03 eV (1%). Seventeen metals' vacancies were within 3% of a second program's. The fine mesh's own correction can be 0.6 eV (20 to 60%), so the other methods, which borrow it, aren't wholly independent. The cell's size wasn't tested. Relaxation volumes come from the coarse mesh, and were up to 12% off for five interstitials, and probably about 20% for copper's vacancy, though one doubtful test gave 50%.", "host": {"name": "Ta₄N₅", "structure": "rock salt with ordered vacancies on a fifth of the metal sites", "space_group": "I4/m (87)", "r²SCAN lattice constants, Å": [6.871, 6.871, 4.273], "r²SCAN bulk modulus, under a uniform stretch with no relaxation, GPa": 336, "supercell": "135 sites, about 13 Å or more from their images", "formation energy, eV per atom": {"r²SCAN": -1.24, "r²SCAN+rVV10": -1.31, "PBEsol": -1.26, "RPBE": -0.89}, "r²SCAN mean Bader charges, e": {"Ta": 2.13, "N": -1.7}}, "forms": {"as an interstitial": {"solution energy, eV": {"from α-rhombohedral B": {"static": {"r²SCAN": 2.93, "r²SCAN+rVV10": 2.91, "PBEsol": 2.8, "RPBE": 2.96}}, "from B₂H₆, leaving H₂": {"static": {"r²SCAN": 3.05, "r²SCAN+rVV10": 2.95, "PBEsol": 2.85, "RPBE": 3.1}, "with zero-point energies": {"r²SCAN": 2.76, "r²SCAN+rVV10": 2.65, "PBEsol": 2.56, "RPBE": 2.82}}}, "agreement": "r²SCAN, r²SCAN+rVV10, PBEsol and RPBE put the static solution energy from α-rhombohedral B from 2.80 to 2.96 eV, a spread of 5% of r²SCAN's value.", "log₁₀ of the solubility in this form": {"under B₂H₆ and H₂": {"100 °C": {"r²SCAN": -34.1, "r²SCAN+rVV10": -32.6, "PBEsol": -31.4, "RPBE": -34.8}, "400 °C": {"r²SCAN": -16.7, "r²SCAN+rVV10": -15.9, "PBEsol": -15.3, "RPBE": -17.2}, "800 °C": {"r²SCAN": -8.6, "r²SCAN+rVV10": -8.1, "PBEsol": -7.7, "RPBE": -8.9}}}, "r²SCAN's lowest form": {"form": "The guest lies 1.79 Å from the nearest site, which is one of N.", "guest's nearest atoms' distances, Å": {"N": [1.48, 1.48, 1.5]}, "guest's Bader charge, e": 2.15, "guest's Bader volume, Å³": 2.2, "quanta of the guest's vibrations, meV": [74, 109, 113], "relaxation volume, Å³": 5.2, "strain energy of the fixed cell, eV": 0.02, "atoms around the guest (x y z from it, Å)": "N 0.10 -1.39 0.49; N -1.10 0.85 0.48; N 0.55 0.31 -1.36; Ta -0.18 -1.76 -1.76; Ta -2.16 -1.23 0.55; Ta -1.45 1.21 -1.73; N 0.65 0.35 2.72; N 1.28 2.48 0.54; N -2.16 -0.95 -1.60; N 2.80 -0.28 0.52; Ta 2.62 -0.31 -1.66; Ta 1.43 2.30 -1.62; Ta -0.09 -1.60 2.73; Ta -1.29 1.12 2.70; Ta -0.86 3.08 0.54; Ta 2.20 -2.37 0.52; N 1.93 -2.41 -1.60"}}, "at the N vacancy": {"site": "N has 2 kinds of site, and its lowest vacancy found is on the Wyckoff site 8h with or without the guest.", "lone vacancy's formation energy, eV": {"r²SCAN": 2.77, "r²SCAN+rVV10": 2.97, "PBEsol": 2.93, "RPBE": 2.14}, "solution energy, with the making of the vacancy, eV": {"from α-rhombohedral B": {"static": {"r²SCAN": 1.95, "r²SCAN+rVV10": 2.13, "PBEsol": 2.55, "RPBE": 1.58}}, "from B₂H₆, leaving H₂": {"static": {"r²SCAN": 2.07, "r²SCAN+rVV10": 2.17, "PBEsol": 2.61, "RPBE": 1.71}, "with zero-point energies": {"r²SCAN": 1.76, "r²SCAN+rVV10": 1.86, "PBEsol": 2.31, "RPBE": 1.42}}}, "binding energy, eV": {"static": {"r²SCAN": 3.75, "r²SCAN+rVV10": 3.74, "PBEsol": 3.17, "RPBE": 3.52}, "with zero-point energies": {"r²SCAN": 3.77, "r²SCAN+rVV10": 3.76, "PBEsol": 3.18, "RPBE": 3.54}}, "agreement": "r²SCAN, r²SCAN+rVV10, PBEsol and RPBE put the static binding energy from 3.17 to 3.75 eV, a spread of 15% of r²SCAN's value.", "log₁₀ of the vacancies per host atom that would trap half of the guests": {"100 °C": {"r²SCAN": -50.7, "r²SCAN+rVV10": -50.6, "PBEsol": -42.8, "RPBE": -47.5}, "400 °C": {"r²SCAN": -28.0, "r²SCAN+rVV10": -28.0, "PBEsol": -23.7, "RPBE": -26.3}, "800 °C": {"r²SCAN": -17.6, "r²SCAN+rVV10": -17.5, "PBEsol": -14.8, "RPBE": -16.5}}, "in r²SCAN": {"form": "The guest is on a site of N, 0.17 Å from its centre.", "guest's nearest atoms' distances, Å": {"Ta": [2.11, 2.11, 2.15, 2.15, 2.31]}, "guest's Bader charge, e": -1.48, "guest's Bader volume, Å³": 11.8, "quanta of the guest's vibrations, meV": [59, 101, 107], "relaxation volume, Å³": 4.6, "strain energy of the fixed cell, eV": 0.01, "atoms around the guest (x y z from it, Å)": "Ta -0.03 0.08 -2.11; Ta -0.03 0.08 2.11; Ta 0.48 2.09 0.00; Ta -0.74 -2.02 0.00; Ta -2.16 0.82 0.00; N 1.95 -0.63 -2.19; N 1.95 -0.63 2.19; N 2.62 1.52 0.00; N -0.86 -1.98 -2.15; N -0.86 -1.98 2.15; N -2.79 -1.30 0.00; N 1.31 -2.80 0.00; N -2.15 0.66 -2.17; N -2.15 0.66 2.17; N 0.65 2.16 -2.16; N 0.65 2.16 2.16; N -1.48 2.78 0.00"}}, "at the Ta vacancy": {"lone vacancy's formation energy, eV": {"r²SCAN": 1.9, "r²SCAN+rVV10": 2.14, "PBEsol": 3.01, "RPBE": 1.86}, "solution energy, with the making of the vacancy, eV": {"from α-rhombohedral B": {"static": {"r²SCAN": 2.77, "r²SCAN+rVV10": 2.91, "PBEsol": 3.32, "RPBE": 2.69}}, "from B₂H₆, leaving H₂": {"static": {"r²SCAN": 2.9, "r²SCAN+rVV10": 2.94, "PBEsol": 3.37, "RPBE": 2.83}, "with zero-point energies": {"r²SCAN": 2.59, "r²SCAN+rVV10": 2.64, "PBEsol": 3.08, "RPBE": 2.54}}}, "binding energy, eV": {"static": {"r²SCAN": 2.06, "r²SCAN+rVV10": 2.14, "PBEsol": 2.49, "RPBE": 2.13}, "with zero-point energies": {"r²SCAN": 2.07, "r²SCAN+rVV10": 2.15, "PBEsol": 2.49, "RPBE": 2.14}}, "agreement": "r²SCAN, r²SCAN+rVV10, PBEsol and RPBE put the static binding energy from 2.06 to 2.49 eV, a spread of 21% of r²SCAN's value.", "log₁₀ of the vacancies per host atom that would trap half of the guests": {"100 °C": {"r²SCAN": -28.3, "r²SCAN+rVV10": -29.4, "PBEsol": -34.0, "RPBE": -29.3}, "400 °C": {"r²SCAN": -15.8, "r²SCAN+rVV10": -16.5, "PBEsol": -19.0, "RPBE": -16.4}, "800 °C": {"r²SCAN": -10.1, "r²SCAN+rVV10": -10.5, "PBEsol": -12.1, "RPBE": -10.4}}, "in r²SCAN": {"form": "The guest lies 1.0 Å from the nearest site, which is one of Ta. Site with no atom of its own within 0.7 Å: Ta (1.0 Å from the guest).", "guest's nearest atoms' distances, Å": {"N": [1.49, 1.51, 1.52]}, "guest's Bader charge, e": 2.15, "guest's Bader volume, Å³": 2.3, "quanta of the guest's vibrations, meV": [74, 97, 109], "relaxation volume, Å³": -1.2, "strain energy of the fixed cell, eV": 0.0, "atoms around the guest (x y z from it, Å)": "N -0.59 -0.45 1.30; N -0.01 1.42 -0.51; N 1.00 -0.96 -0.60; Ta 2.04 1.03 -0.65; Ta 1.61 -1.11 1.57; N 2.22 0.99 1.47; N -2.80 0.35 -0.67; N -1.34 -2.51 -0.67; N -0.66 -0.52 -2.85; Ta -2.71 0.13 1.42; Ta -1.92 2.31 -0.67; Ta -1.44 -2.54 1.34; Ta 1.33 -0.99 -2.86; Ta 0.70 -3.27 -0.66; N -2.11 2.26 1.49"}}}, "run_times": ["a perfect crystal, relaxed in r²SCAN in VASP, 4 runs (1 to 12 atoms): 60 to 4,619 s each on 32 vCPUs (AMD EPYC, Intel Xeon).", "a perfect crystal, relaxed in PBEsol in VASP, 3 runs (1 to 12 atoms): 65 to 3,890 s each on 32 vCPUs (AMD EPYC, Intel Xeon).", "a perfect crystal, relaxed in RPBE in VASP, 3 runs (1 to 12 atoms): 53 to 4,510 s each on 32 vCPUs (AMD EPYC).", "a perfect crystal, relaxed in r²SCAN+rVV10 in VASP, 3 runs (1 to 12 atoms): 73 to 2,811 s each on 32 vCPUs (AMD EPYC, Intel Xeon).", "a reference gas, relaxed in r²SCAN in VASP, with its vibrations, 3 runs (2 to 8 atoms): 197 to 926 s each on 16 vCPUs (AMD EPYC).", "a reference gas, relaxed in PBEsol in VASP, with its vibrations, 3 runs (2 to 8 atoms): 131 to 347 s each on 16 vCPUs (AMD EPYC).", "a reference gas, relaxed in RPBE in VASP, with its vibrations, 3 runs (2 to 8 atoms): 90 to 338 s each on 16 vCPUs (AMD EPYC).", "a reference gas, relaxed in r²SCAN+rVV10 in VASP, with its vibrations, 3 runs (2 to 8 atoms): 550 to 2,376 s each on 16 vCPUs (AMD EPYC).", "single points in r²SCAN and r²SCAN+rVV10 in VASP, with Bader charges by critic2, and r²SCAN's levels on the fine mesh, 11 runs (134 to 136 atoms): 3,514 to 18,022 s each on 32 vCPUs (AMD EPYC, Intel Xeon).", "a PBEsol single point in VASP, on the coarse mesh, 11 runs (134 to 136 atoms): 870 to 2,037 s each on 16 vCPUs (AMD EPYC, Intel Xeon).", "a RPBE single point in VASP, on the coarse mesh, 11 runs (134 to 136 atoms): 1,195 to 1,752 s each on 16 vCPUs (AMD EPYC, Intel Xeon).", "a search for forms and paths with the learned potential PET-MAD-S 1.6, which only proposes structures (136 atoms): 6,897 s on 8 vCPUs (AMD EPYC).", "a search for forms and paths with the learned potential PET-OMat-S 1.0, which only proposes structures (136 atoms): 4,116 s on 8 vCPUs (AMD EPYC).", "the choice of the next runs, with any further paths from the learned potential PET-MAD-S 1.6, 13 runs: 4 to 797 s each on 4 vCPUs (AMD EPYC, Intel Xeon).", "a r²SCAN single point in VASP, to screen a proposed structure, 114 runs (134 to 136 atoms): 553 to 2,237 s each on 16 vCPUs (AMD EPYC, Intel Xeon).", "a r²SCAN relaxation in VASP, with the guest's force constants, 6 runs (135 to 136 atoms): 3,260 to 5,161 s each on 32 vCPUs (AMD EPYC, Intel Xeon).", "a r²SCAN search for a saddle in VASP, with the guest's force constants and a descent to its ends, 9 runs (136 atoms): 2,541 to 24,862 s each on 32 vCPUs (AMD EPYC, Intel Xeon).", "a r²SCAN search for a saddle in VASP, from an elastic band, with the guest's force constants and a descent to its ends, 3 runs (136 atoms): 4,136 to 7,467 s each on 32 vCPUs (AMD EPYC, Intel Xeon).", "PBEsol single points in VASP, with and without spin, 4 runs (135 to 136 atoms): 2,477 to 4,360 s each on 16 vCPUs (AMD EPYC).", "a search for single sites' forms with the learned potential PET-MAD-S 1.6, which only proposes structures, 2 runs (134 atoms): 844 to 1,508 s each on 4 vCPUs (AMD EPYC).", "a search for single sites' forms with the learned potential PET-OMat-S 1.0, which only proposes structures, 2 runs (134 atoms): 623 to 986 s each on 4 vCPUs (AMD EPYC).", "a r²SCAN relaxation in VASP, 3 runs (134 atoms): 2,494 to 3,855 s each on 32 vCPUs (AMD EPYC, Intel Xeon).", "a search for the guest's forms at a vacancy with the learned potential PET-MAD-S 1.6, which only proposes structures, 4 runs (135 atoms): 175 to 633 s each on 8 vCPUs (AMD EPYC, Intel Xeon).", "a search for the guest's forms at a vacancy with the learned potential PET-OMat-S 1.0, which only proposes structures, 2 runs (135 atoms): 138 to 162 s each on 8 vCPUs (AMD EPYC)."]}